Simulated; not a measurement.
{"material": "P-4m2 Si₃Ge(112) [diamond structure (110)] on P-4m2 Ga₂AsP(112) [zincblende (110)]", "family": "junctions of semiconductors and insulators", "design": {"substrate": "Ga2AsP", "film": "Si3Ge", "fit": 1}, "method": "One abrupt interface between two stoichiometric slabs in vacuum, at 0 K, with the film strained to the substrate. Indices are on the axes of each space group's standard setting. Each crystal was relaxed beforehand in r²SCAN+rVV10 in VASP. The learned potential PET-MAD ranked its faces and endings, and with D3 chose the arrangement, and but for magnetic metals and some other magnets set the film's thinning and inner displacements and each slab's far face, which DFT holds as they are. r²SCAN+rVV10 in our DFT code (PAW, 480 eV, dipole correction) relaxed up to 6 Å on each side of the interface, and the same atoms of each slab alone, for up to three pairs of endings. The values are those of the pair with the highest work of separation less the cost of its two cuts, which is the potential's less what the bare slabs gain in DFT. Band edges are those of the unstrained bulk crystals in HSE06, plus any spin–orbit shift from r²SCAN in VASP, lined up by the atoms' potentials in each slab's middle, and followed to the interface along any field there.", "check_against_measurements": {"summary": "The valence offsets were compared with published measurements on 103 pairs, whatever face was measured, and the conduction offsets on 40, many of them derived from measured gaps. They were 0.91 and 0.93 eV off (root mean square). Half of the valence offsets were within 0.38 eV, but 19 missed by over 1 eV, and the worst by 3.9 eV. Sorted afterwards, those with a face that is said to be made neutral by a partly filled plane, or with a warning of a field, did no better than predicting no change, and those with a gap of over 6 eV were about 1.2 eV off. The work and the dipole are unchecked. About a fifth of the library was added after this comparison: most of its magnets, ordered alloys and semimetals, every crystal of over 24 atoms, and those with Pr, Nd or a noble gas.", "properties": {"valence offset": {"bar": "missed, with a mean error in a change of 0.92 eV, against a bar of 0.35 and 1.76 for predicting no change", "least_change_taken_as_resolved": "0.95 eV"}, "conduction offset": {"bar": "missed, with a mean error in a change of 0.70 eV, against a bar of 0.35 and 1.42 for predicting no change", "least_change_taken_as_resolved": "0.95 eV"}}}, "warnings": ["Ga₂AsP is a small ordered cell, which stands for a crystal whose mixed atoms are usually disordered. Its gap and band edges may differ from a random one's by a few tenths of an eV.", "Si₃Ge is a small ordered cell, which stands for a crystal whose mixed atoms are usually disordered. Its gap and band edges may differ from a random one's by a few tenths of an eV.", "Nothing tests how far the two crystals would react in time, or whether this interface could be grown. Other faces, endings or oxygen contents can give very different values."], "caution": "Some of these results are doubtful; see the notes after them.", "substrate": {"formula": "Ga2AsP", "space_group": "P-4m2", "lattice_lengths_A": [3.912, 3.912, 5.561], "face": "(112)", "cells_in_the_ending": 1, "outer_planes_before_relaxing": "Ga₂AsP, Ga₂AsP at 2.0 Å", "on_the_relaxed_bare_face": "each element's outermost atom lies at a depth of 0.0 Å for As, 0.1 Å for P and 0.7 Å for Ga", "hse06_gap_eV": 1.76, "r2scan_rvv10_gap_without_spin_orbit_coupling_eV": 1.45, "spin_orbit_coupling_included": true, "bare_ionisation_energy_eV": 5.39, "bare_electron_affinity_eV": 3.63}, "film": {"formula": "Si3Ge", "space_group": "P-4m2", "lattice_lengths_A": [3.868, 3.868, 5.496], "face": "(112)", "cells_in_the_ending": 1, "outer_planes_before_relaxing": "Si₃Ge, Si₃Ge at 2.0 Å", "on_the_relaxed_bare_face": "each element's outermost atom lies at a depth of 0.0 Å for Ge and 0.3 Å for Si", "note": "The lattice lengths are the unstrained crystal's, and the bare levels the strained film's.", "hse06_gap_eV": 0.82, "r2scan_rvv10_gap_without_spin_orbit_coupling_eV": 0.47, "spin_orbit_coupling_included": true, "bare_ionisation_energy_eV": 5.28, "bare_electron_affinity_eV": 4.45}, "fit": "1 cell of Si₃Ge(112) on 1 of Ga₂AsP(112), with [1-10] along [1-10], in 43.4 Å² and 100 atoms; the film is strained by +1.2% and +1.1% in the plane and −0.5% along its normal", "values": {"valence_offset_eV": 0.26, "conduction_offset_eV": -0.68, "work_of_separation_J_per_m2": 2.53, "shortest_distance_across_A": 2.29, "interface_dipole_eV": 0.14, "alignment": "straddling (type I), with the lower conduction edge in Si₃Ge and the higher valence edge in Si₃Ge"}, "standard_errors": {}, "definitions": {"valence_offset_eV": "The film's valence edge less the substrate's.", "conduction_offset_eV": "The film's conduction edge less the substrate's.", "work_of_separation_J_per_m2": "The energy to part the interface into two relaxed slabs, with the film still strained.", "shortest_distance_across_A": "The shortest distance between an atom of the substrate and one of the film.", "interface_dipole_eV": "How far joining raises the film's levels against the substrate's, from where a common vacuum level puts them."}, "search": ["the learned potential PET-MAD, with D3's dispersion, relaxed 32 placings, and has a work of separation of 2.50 J/m² for this one", "Ga₂AsP ends, before relaxing and in one cell of its face, in Ga₂AsP, Ga₂AsP at 2.0 Å", "Si₃Ge ends, before relaxing and in one cell of its face, in Si₃Ge, Si₃Ge at 2.0 Å", "Ga₂AsP's indices are on its ordered cell's axes, and its (112) is the (110) face of its parent zincblende", "Si₃Ge's indices are on its ordered cell's axes, and its (112) is the (110) face of its parent diamond structure", "the far face of Si₃Ge, away from the interface, is capped with hydrogen, which the count of atoms includes"], "other_endings": [], "bonding": "shortest distance across 2.29 Å (Si–P, the film's atom first); contacts within 1.17 times their covalent radii and 0.7 Å of both atoms' shortest: Si–P 2.3 per nm² at 2.29 Å, Si–As 2.3 per nm² at 2.37 Å, Si–Ga 2.3 per nm² at 2.40 Å, Ge–Ga 2.3 per nm² at 2.43 Å", "structure": {"cell_A": [[5.533, 0.0, 0.0], [0.0, 7.845, 0.0], [0.0, 0.0, 60.48]], "symbols": "Ga As P Ga Ga As P Ga Ga As P Ga Ga As P Ga Ga As P Ga Ga As P Ga Ga As P Ga Ga As P Ga Ga As P Ga Ga As P Ga Ga As P Ga Ga As P Ga Si Ge Si Si Si Ge Si Si Si Ge Si Si Si Ge Si Si Si Ge Si Si Si Ge Si Si Si Ge Si Si Si Ge Si Si Si Ge Si Si Si Ge Si Si Si Ge Si Si Si Ge Si Si H H H H", "substrate_atoms": 48, "positions_from_the_learned_potential_A": [[1.82, 3.82, 7.83], [2.96, 5.83, 7.15], [2.92, 1.84, 7.27], [1.74, 7.78, 7.86], [4.16, 1.84, 9.29], [5.53, 3.85, 9.38], [5.53, 7.76, 9.42], [4.13, 5.85, 9.33], [1.41, 7.74, 11.34], [2.8, 1.89, 11.33], [2.79, 5.8, 11.33], [1.39, 3.88, 11.39], [4.15, 5.77, 13.27], [0.0, 7.76, 13.31], [5.53, 3.84, 13.31], [4.15, 1.92, 13.34], [1.38, 3.82, 15.23], [2.77, 5.81, 15.27], [2.77, 1.89, 15.27], [1.38, 7.81, 15.3], [4.15, 1.87, 17.19], [5.53, 3.86, 17.23], [0.0, 7.78, 17.23], [4.15, 5.86, 17.26], [1.38, 7.76, 19.15], [2.77, 1.91, 19.19], [2.77, 5.83, 19.19], [1.38, 3.91, 19.22], [4.15, 5.81, 21.12], [0.0, 7.8, 21.15], [5.53, 3.88, 21.15], [4.15, 1.96, 21.18], [1.38, 3.86, 23.08], [2.77, 5.85, 23.11], [2.77, 1.93, 23.11], [1.38, 0.0, 23.15], [4.15, 1.9, 25.02], [5.53, 3.89, 25.08], [5.53, 7.81, 25.07], [4.16, 5.88, 25.09], [1.38, 7.77, 26.99], [2.77, 1.92, 27.02], [2.77, 5.85, 27.01], [1.4, 3.93, 27.06], [4.02, 5.8, 29.01], [5.49, 7.78, 28.98], [5.5, 3.92, 28.98], [4.13, 1.97, 29.02], [3.99, 5.91, 52.09], [5.3, 3.91, 52.07], [5.3, 0.02, 52.06], [3.94, 1.94, 52.06], [1.2, 0.02, 50.19], [2.55, 5.88, 50.19], [2.55, 1.97, 50.16], [1.18, 3.9, 50.16], [3.95, 1.99, 48.27], [5.31, 7.84, 48.26], [5.33, 3.92, 48.25], [3.95, 5.85, 48.24], [1.18, 3.95, 46.34], [2.54, 1.96, 46.33], [2.57, 5.88, 46.33], [1.18, 7.8, 46.32], [3.95, 5.91, 44.41], [5.31, 3.91, 44.4], [5.33, 7.83, 44.4], [3.95, 1.91, 44.39], [1.18, 0.01, 42.48], [2.54, 5.86, 42.47], [2.57, 1.94, 42.47], [1.18, 3.86, 42.46], [3.95, 1.97, 40.55], [5.31, 7.81, 40.54], [5.33, 3.89, 40.54], [3.95, 5.81, 40.53], [1.18, 3.92, 38.63], [2.54, 1.92, 38.62], [2.57, 5.84, 38.62], [1.18, 7.77, 38.61], [3.95, 5.87, 36.7], [5.31, 3.87, 36.69], [5.33, 7.79, 36.69], [3.95, 1.87, 36.68], [1.18, 7.83, 34.78], [2.55, 5.84, 34.76], [2.56, 1.91, 34.78], [1.18, 3.85, 34.73], [3.93, 1.95, 32.87], [5.31, 7.81, 32.82], [5.31, 3.87, 32.83], [3.95, 5.81, 32.82], [1.18, 3.91, 30.92], [2.59, 1.95, 30.91], [2.57, 5.82, 30.93], [1.28, 7.79, 30.94], [3.14, 5.91, 53.32], [0.65, 3.89, 53.33], [0.6, 0.05, 53.3], [3.1, 1.94, 53.29]], "relaxed_positions_A": [[1.82, 3.82, 7.83], [2.96, 5.83, 7.15], [2.92, 1.84, 7.27], [1.74, 7.78, 7.86], [4.16, 1.84, 9.29], [5.53, 3.85, 9.38], [5.53, 7.76, 9.42], [4.13, 5.85, 9.33], [1.41, 7.74, 11.34], [2.8, 1.89, 11.33], [2.79, 5.8, 11.33], [1.39, 3.88, 11.39], [4.15, 5.77, 13.27], [0.0, 7.76, 13.31], [5.53, 3.84, 13.31], [4.15, 1.92, 13.34], [1.38, 3.82, 15.23], [2.77, 5.81, 15.27], [2.77, 1.89, 15.27], [1.38, 7.81, 15.3], [4.15, 1.87, 17.19], [5.53, 3.86, 17.23], [0.0, 7.78, 17.23], [4.15, 5.86, 17.26], [1.38, 7.76, 19.15], [2.77, 1.91, 19.19], [2.77, 5.83, 19.19], [1.38, 3.91, 19.22], [4.15, 5.81, 21.12], [0.0, 7.8, 21.15], [5.53, 3.88, 21.15], [4.15, 1.96, 21.18], [1.38, 3.86, 23.08], [2.77, 5.85, 23.11], [2.77, 1.93, 23.11], [1.38, 0.0, 23.15], [4.14, 1.89, 25.03], [5.53, 3.88, 25.08], [5.53, 7.82, 25.07], [4.16, 5.88, 25.1], [1.38, 7.77, 27.0], [2.77, 1.92, 27.02], [2.77, 5.85, 27.01], [1.4, 3.93, 27.07], [4.03, 5.8, 29.02], [5.49, 7.78, 28.98], [5.5, 3.92, 28.98], [4.13, 1.98, 29.03], [4.0, 5.92, 52.12], [5.3, 3.92, 52.1], [5.31, 0.03, 52.09], [3.95, 1.95, 52.09], [1.2, 0.03, 50.22], [2.56, 5.89, 50.22], [2.56, 1.98, 50.19], [1.19, 3.91, 50.19], [3.96, 2.0, 48.3], [5.32, 7.85, 48.29], [5.33, 3.93, 48.28], [3.95, 5.86, 48.27], [1.19, 3.96, 46.37], [2.55, 1.97, 46.36], [2.57, 5.89, 46.36], [1.19, 7.81, 46.35], [3.95, 5.92, 44.44], [5.31, 3.92, 44.43], [5.34, 7.84, 44.43], [3.96, 1.92, 44.42], [1.19, 0.02, 42.51], [2.55, 5.87, 42.5], [2.57, 1.95, 42.5], [1.19, 3.87, 42.49], [3.95, 1.97, 40.58], [5.31, 7.82, 40.57], [5.34, 3.9, 40.57], [3.96, 5.82, 40.56], [1.19, 3.93, 38.66], [2.55, 1.93, 38.65], [2.57, 5.85, 38.65], [1.19, 7.77, 38.64], [3.95, 5.88, 36.73], [5.31, 3.88, 36.72], [5.34, 7.8, 36.72], [3.96, 1.88, 36.71], [1.18, 7.83, 34.79], [2.56, 5.85, 34.79], [2.56, 1.92, 34.8], [1.19, 3.86, 34.76], [3.94, 1.95, 32.89], [5.32, 7.81, 32.83], [5.32, 3.88, 32.85], [3.96, 5.82, 32.85], [1.18, 3.91, 30.93], [2.6, 1.95, 30.92], [2.59, 5.82, 30.94], [1.28, 7.79, 30.95], [3.15, 5.92, 53.35], [0.65, 3.9, 53.36], [0.61, 0.06, 53.33], [3.1, 1.95, 53.32]], "largest_force_eV_per_A": 0.017}, "notes_on_the_results": {"warnings": ["Alone, the slab of Si₃Ge has states deep in its gap, as a face that isn't fully reconstructed does. Its bare levels, the dipole and the work may therefore be far from a real surface's, and so may the line-up where the crystals hardly bond."]}, "run_times": ["structure search with the learned potential PET-MAD and D3 (100 atoms): 293 s on 16 vCPUs (AMD EPYC).", "r²SCAN+rVV10 potentials and edges of a bulk crystal in our DFT code, 2 runs (4 atoms): 4 to 7 s each on 16 vCPUs (AMD EPYC, Intel Xeon).", "HSE06 band edges of a bulk crystal in our DFT code, 2 runs (4 atoms): 6 to 7 s each on 16 vCPUs (AMD EPYC).", "r²SCAN+rVV10 relaxation of a slab in our DFT code, 3 runs (48 to 100 atoms): 40 to 149 s each on 16 vCPUs (AMD EPYC).", "r²SCAN+rVV10 single point of a slab in our DFT code, 3 runs (48 to 100 atoms): 32 to 92 s each on 16 vCPUs (AMD EPYC, Intel Xeon)."]}